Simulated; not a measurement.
{"series": "Local modes of Ga_Si–C_i in silicon, by charge", "what_changes": "the charge", "about": "These values are gathered from the members' own records, and the series may have further members that aren't given here. A pair of members is compared in the methods that have both. The methods disagree on it if two put it in opposite orders, each by more than any stated margin, and it's otherwise too close to tell if one is within that margin. Signs are counted likewise. A percentage is null where the mean size is within the margin. Agreement between methods doesn't show that they're right.", "quantities": [{"quantity": "the harmonic wavenumber of the highest local vibrational mode of the defect's light atoms and their neighbours, in cm⁻¹", "methods_and_checks": ["Plane-wave PAW DFT in VASP, by finite displacements, in cells of 64 to 224 sites. Each method relaxes the defect itself, on one fixed lattice. A mode counts as local only outside the host's phonon bands, so a defect with none may still vibrate faster than one whose mode lies in a gap between them. Another method's value is for the mode that is highest in r²SCAN, though it may not be that method's own highest. It's r²SCAN's value times their ratio, which may be from a smaller cell or fewer k-points. A small v is a vacancy. For modes of heavier atoms, r²SCAN passed a check against 45 measured lines in semiconductors, with none in an oxide. It found no mode for one. Its harmonic values of the rest were 2.0% off on average and 9% at worst, and its changes between defects in one host were 8% off, with the right sign in 269 of the 270 that were over 3%. HSE06 was about 2% off, and PBEsol and RPBE 3 to 4% too low."], "members": [{"member": "-1", "note": "In r²SCAN it lies 107% above the host's phonon bands. The light atom with the largest share is C (83%), which is nearest to Si at 1.75 Å and Si at 1.78 Å.", "r²SCAN": 1074.0, "HSE06": 1089.0, "PBEsol": 1050.0, "RPBE": 1055.0}, {"member": "0", "note": "In r²SCAN it lies 83% above the host's phonon bands. The light atom with the largest share is C (82%), which is nearest to Si at 1.82 Å and Si at 1.82 Å.", "r²SCAN": 948.0, "HSE06": 951.0, "PBEsol": 948.0, "RPBE": 940.0}], "agreement": {"margin": 10.0, "all methods": {"on_each_member's_sign": {"agree": 2, "disagree": 0}, "on_each_pair's_order": {"agree": 1, "disagree": 0}}, "HSE06 against r²SCAN": {"on_each_member's_sign": {"agree": 2, "disagree": 0}, "on_each_pair's_order": {"agree": 1, "disagree": 0}, "mean_difference": 9.0, "mean_absolute_difference_as_percent_of_the_mean_size": 0.9, "mean_absolute_difference_in_changes_between_members_as_percent_of_their_mean_size": 9.5}, "PBEsol against r²SCAN": {"on_each_member's_sign": {"agree": 2, "disagree": 0}, "on_each_pair's_order": {"agree": 1, "disagree": 0}, "mean_difference": -12.0, "mean_absolute_difference_as_percent_of_the_mean_size": 1.2, "mean_absolute_difference_in_changes_between_members_as_percent_of_their_mean_size": 19.0}, "RPBE against r²SCAN": {"on_each_member's_sign": {"agree": 2, "disagree": 0}, "on_each_pair's_order": {"agree": 1, "disagree": 0}, "mean_difference": -13.5, "mean_absolute_difference_as_percent_of_the_mean_size": 1.3, "mean_absolute_difference_in_changes_between_members_as_percent_of_their_mean_size": 8.7}}}]}